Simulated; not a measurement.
{"series": "Adsorption of HfBr4 on H-ended (100) faces", "what_changes": "the semiconductor", "about": "These values are gathered from the members' own records, and the series may have further members that aren't given here. A pair of members is compared in the methods that have both. The methods disagree on it if two put it in opposite orders, each by more than any stated margin, and it's otherwise too close to tell if one is within that margin. Signs are counted likewise. A percentage is null where the mean size is within the margin. Agreement between methods doesn't show that they're right.", "quantities": [{"quantity": "adsorption energy, in eV", "methods_and_checks": ["Plane-wave PAW DFT, with one adsorbate in a periodic slab's cell. A learned potential proposed the poses, r²SCAN+rVV10 relaxed the best, and the other functionals took its lowest structure, which they relaxed again on metals and left as it was elsewhere, so another form may be lower in them. Each value is for the lowest structure found in which the adsorbate stays whole, counted from the clean slab and the free adsorbate, and is negative for binding. A member that reacted in every start, or in effect in its lowest structure, is missing. Reactions weren't searched for and no barrier was calculated, so a member with no remark on a lower product may be only metastable too. Members can also differ in their cell, as each one's coverage shows, and unlike surfaces in their slab's thickness and in how fully they're ended."], "members": [{"member": "diamond(100)-(2×1), with one H on each dimer atom", "note": "1.0 per nm²; no bond to the surface; its class is unchecked against measurements", "r²SCAN+rVV10": -0.45, "rev-vdW-DF2": -0.38, "RPBE-D3": -0.45, "HSE06-D3": -0.59, "ωB97M-V": -0.54}, {"member": "Si(100)-(2×1), with one H on each dimer atom", "note": "0.8 per nm²; Hf partly bonded to the surface's H at 2.37 Å; its class is unchecked against measurements", "r²SCAN+rVV10": -0.46, "rev-vdW-DF2": -0.43, "RPBE-D3": -0.48, "HSE06-D3": -0.77, "ωB97M-V": -0.6}, {"member": "Si₀.₅Ge₀.₅(100)-(2×1), with one H on each dimer atom", "note": "0.8 per nm²; Hf bonded to the surface's H at 2.27 Å; its class is unchecked against measurements", "r²SCAN+rVV10": -0.53, "rev-vdW-DF2": -0.47, "RPBE-D3": -0.56, "HSE06-D3": -0.82, "ωB97M-V": -0.65}], "agreement": {"margin": 0.05, "all methods": {"on_each_member's_sign": {"agree": 3, "disagree": 0}, "on_each_pair's_order": {"agree": 1, "disagree": 0, "too_close_to_tell": 2}}, "rev-vdW-DF2 against r²SCAN+rVV10": {"on_each_member's_sign": {"agree": 3, "disagree": 0}, "on_each_pair's_order": {"agree": 1, "disagree": 0, "too_close_to_tell": 2}, "mean_difference": 0.0533, "mean_absolute_difference_as_percent_of_the_mean_size": 11.1, "mean_absolute_difference_in_changes_between_members_as_percent_of_their_mean_size": 50.0}, "RPBE-D3 against r²SCAN+rVV10": {"on_each_member's_sign": {"agree": 3, "disagree": 0}, "on_each_pair's_order": {"agree": 2, "disagree": 0, "too_close_to_tell": 1}, "mean_difference": -0.0167, "mean_absolute_difference_as_percent_of_the_mean_size": 3.5, "mean_absolute_difference_in_changes_between_members_as_percent_of_their_mean_size": 37.5}, "HSE06-D3 against r²SCAN+rVV10": {"on_each_member's_sign": {"agree": 3, "disagree": 0}, "on_each_pair's_order": {"agree": 1, "disagree": 0, "too_close_to_tell": 2}, "mean_difference": -0.247, "mean_absolute_difference_as_percent_of_the_mean_size": 51.4, "mean_absolute_difference_in_changes_between_members_as_percent_of_their_mean_size": 212.5}, "ωB97M-V against r²SCAN+rVV10": {"on_each_member's_sign": {"agree": 3, "disagree": 0}, "on_each_pair's_order": {"agree": 1, "disagree": 0, "too_close_to_tell": 2}, "mean_difference": -0.117, "mean_absolute_difference_as_percent_of_the_mean_size": 24.3, "mean_absolute_difference_in_changes_between_members_as_percent_of_their_mean_size": 62.5}}}]}